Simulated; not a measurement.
{"series": "On Mo(110) with an adatom, one Mo atom takes 3 of an anionic ligand", "what_changes": "the ligand", "about": "These values are gathered from the members' own records, and the series may have further members that aren't given here. A pair of members is compared in the methods that have both. The methods disagree on it if two put it in opposite orders, each by more than any stated margin, and it's otherwise too close to tell if one is within that margin. Signs are counted likewise. A percentage is null where the mean size is within the margin. Agreement between methods doesn't show that they're right.", "quantities": [{"quantity": "the energy to take up the last ligand from its acid, in eV", "methods_and_checks": ["A model of a step in thermal atomic layer etching. Materials and reagents are varied systematically, so this pair needn't be a known or workable etch. Each value is the energy of its equation's right side less the left, so a large positive one is a very unfavourable step. What isn't in square brackets is a gas. Each gas is the one written molecule, though some would condense or form dimers, as those of Al and Ga do strongly. Plane-wave PAW DFT, with no zero-point terms. Learned potentials proposed the structures, r²SCAN+rVV10 converged them, and any other method is a single point on those. RPBE has no dispersion term, so can put a state that dispersion binds, as it does a large adsorbed molecule, far too high. This sort of step hasn't been checked against measurements on surfaces."], "members": [{"member": "HCOO", "note": "[Mo with 2 HCOO] + HCOOH → [Mo with 3 HCOO] + 0.5 H₂. A ligand's carbon atoms bond to the terrace. The surface has reduced one HCOO or more, by their Bader charges. By a learned potential, the surface with 3 HCOO on its Mo atom is metastable by about 1.3 eV.", "r²SCAN+rVV10": -1.82, "rev-vdW-DF2": -1.6, "RPBE": -0.74}, {"member": "acac", "note": "[Mo with 2 acac] + Hacac → [Mo with 3 acac] + 0.5 H₂. A ligand's carbon atoms bond to the terrace. The surface has reduced one acac or more, by their Bader charges. acac is acetylacetonate. By a learned potential, the surface with 3 acac on its Mo atom is metastable by about 1.8 eV.", "r²SCAN+rVV10": -2.16, "rev-vdW-DF2": -1.89, "RPBE": -0.69}, {"member": "hfac", "note": "[Mo with 2 hfac] + Hhfac → [Mo with 3 hfac] + 0.5 H₂. A ligand's carbon atoms bond to the terrace. The surface has reduced one hfac or more, by their Bader charges. hfac is hexafluoroacetylacetonate. By a learned potential, the surface with 3 hfac on its Mo atom is metastable by about 5.5 eV. Its own record lists a doubt.", "r²SCAN+rVV10": -3.08, "rev-vdW-DF2": -2.55, "RPBE": -0.02}], "agreement": {"margin": 0.03, "all methods but RPBE": {"on_each_member's_sign": {"agree": 3, "disagree": 0}, "on_each_pair's_order": {"agree": 3, "disagree": 0}}, "all methods": {"on_each_member's_sign": {"agree": 2, "disagree": 0, "too_close_to_tell": 1}, "on_each_pair's_order": {"agree": 0, "disagree": 3}}, "rev-vdW-DF2 against r²SCAN+rVV10": {"on_each_member's_sign": {"agree": 3, "disagree": 0}, "on_each_pair's_order": {"agree": 3, "disagree": 0}, "mean_difference": 0.34, "mean_absolute_difference_as_percent_of_the_mean_size": 14.4, "mean_absolute_difference_in_changes_between_members_as_percent_of_their_mean_size": 24.6}, "RPBE against r²SCAN+rVV10": {"on_each_member's_sign": {"agree": 2, "disagree": 0, "too_close_to_tell": 1}, "on_each_pair's_order": {"agree": 0, "disagree": 3}, "mean_difference": 1.87, "mean_absolute_difference_as_percent_of_the_mean_size": 79.5, "mean_absolute_difference_in_changes_between_members_as_percent_of_their_mean_size": 157.1}}}, {"quantity": "the energy for the atom to leave with its ligands, in eV", "methods_and_checks": ["A model of a step in thermal atomic layer etching. Materials and reagents are varied systematically, so this pair needn't be a known or workable etch. Each value is the energy of its equation's right side less the left, so a large positive one is a very unfavourable step. What isn't in square brackets is a gas. Each gas is the one written molecule, though some would condense or form dimers, as those of Al and Ga do strongly. Plane-wave PAW DFT, with no zero-point terms. Learned potentials proposed the structures, r²SCAN+rVV10 converged them, and any other method is a single point on those. RPBE has no dispersion term, so can put a state that dispersion binds, as it does a large adsorbed molecule, far too high. This sort of step hasn't been checked against measurements on surfaces."], "members": [{"member": "HCOO", "note": "[Mo with 3 HCOO] → [flat surface] + Mo(HCOO)₃. A ligand's carbon atoms bond to the terrace. The surface has reduced one HCOO or more, by their Bader charges. By a learned potential, the surface with 3 HCOO on its Mo atom is metastable by about 1.3 eV.", "r²SCAN+rVV10": 6.28, "rev-vdW-DF2": 6.3, "RPBE": 3.64}, {"member": "acac", "note": "[Mo with 3 acac] → [flat surface] + Mo(acac)₃. A ligand's carbon atoms bond to the terrace. The surface has reduced one acac or more, by their Bader charges. By a learned potential, the surface with 3 acac on its Mo atom is metastable by about 1.8 eV.", "r²SCAN+rVV10": 7.63, "rev-vdW-DF2": 7.13, "RPBE": 2.25}, {"member": "hfac", "note": "[Mo with 3 hfac] → [flat surface] + Mo(hfac)₃. A ligand's carbon atoms bond to the terrace. The surface has reduced one hfac or more, by their Bader charges. By a learned potential, the surface with 3 hfac on its Mo atom is metastable by about 5.5 eV. Its own record lists a doubt.", "r²SCAN+rVV10": 9.19, "rev-vdW-DF2": 8.21, "RPBE": 1.84}], "agreement": {"margin": 0.03, "all methods but RPBE": {"on_each_member's_sign": {"agree": 3, "disagree": 0}, "on_each_pair's_order": {"agree": 3, "disagree": 0}}, "all methods": {"on_each_member's_sign": {"agree": 3, "disagree": 0}, "on_each_pair's_order": {"agree": 0, "disagree": 3}}, "rev-vdW-DF2 against r²SCAN+rVV10": {"on_each_member's_sign": {"agree": 3, "disagree": 0}, "on_each_pair's_order": {"agree": 3, "disagree": 0}, "mean_difference": -0.487, "mean_absolute_difference_as_percent_of_the_mean_size": 6.5, "mean_absolute_difference_in_changes_between_members_as_percent_of_their_mean_size": 34.4}, "RPBE against r²SCAN+rVV10": {"on_each_member's_sign": {"agree": 3, "disagree": 0}, "on_each_pair's_order": {"agree": 0, "disagree": 3}, "mean_difference": -5.12, "mean_absolute_difference_as_percent_of_the_mean_size": 66.5, "mean_absolute_difference_in_changes_between_members_as_percent_of_their_mean_size": 161.9}}}, {"quantity": "the energy of the whole removal from this site, in eV", "methods_and_checks": ["A model of a step in thermal atomic layer etching. Materials and reagents are varied systematically, so this pair needn't be a known or workable etch. Each value is the energy of its equation's right side less the left, so a large positive one is a very unfavourable step. What isn't in square brackets is a gas. Each gas is the one written molecule, though some would condense or form dimers, as those of Al and Ga do strongly. Plane-wave PAW DFT, with no zero-point terms. Learned potentials proposed the structures, r²SCAN+rVV10 converged them, and any other method is a single point on those. RPBE has no dispersion term, so can put a state that dispersion binds, as it does a large adsorbed molecule, far too high. This sort of step hasn't been checked against measurements on surfaces."], "members": [{"member": "HCOO", "note": "[surface] + 3 HCOOH → [flat surface] + Mo(HCOO)₃ + 1.5 H₂.", "r²SCAN+rVV10": -0.52, "rev-vdW-DF2": 0.19, "RPBE": 0.23}, {"member": "acac", "note": "[surface] + 3 Hacac → [flat surface] + Mo(acac)₃ + 1.5 H₂.", "r²SCAN+rVV10": -1.86, "rev-vdW-DF2": -1.22, "RPBE": -0.82}, {"member": "hfac", "note": "[surface] + 3 Hhfac → [flat surface] + Mo(hfac)₃ + 1.5 H₂. Its own record lists a doubt.", "r²SCAN+rVV10": -2.31, "rev-vdW-DF2": -1.69, "RPBE": -1.19}], "agreement": {"margin": 0.03, "all methods but RPBE": {"on_each_member's_sign": {"agree": 2, "disagree": 1}, "on_each_pair's_order": {"agree": 3, "disagree": 0}}, "all methods": {"on_each_member's_sign": {"agree": 2, "disagree": 1}, "on_each_pair's_order": {"agree": 3, "disagree": 0}}, "rev-vdW-DF2 against r²SCAN+rVV10": {"on_each_member's_sign": {"agree": 2, "disagree": 1}, "on_each_pair's_order": {"agree": 3, "disagree": 0}, "mean_difference": 0.657, "mean_absolute_difference_as_percent_of_the_mean_size": 42.0, "mean_absolute_difference_in_changes_between_members_as_percent_of_their_mean_size": 5.0}, "RPBE against r²SCAN+rVV10": {"on_each_member's_sign": {"agree": 2, "disagree": 1}, "on_each_pair's_order": {"agree": 3, "disagree": 0}, "mean_difference": 0.97, "mean_absolute_difference_as_percent_of_the_mean_size": 62.0, "mean_absolute_difference_in_changes_between_members_as_percent_of_their_mean_size": 20.7}}}, {"quantity": "the energy of the whole removal from the bulk crystal, in eV", "methods_and_checks": ["A model of a step in thermal atomic layer etching. Materials and reagents are varied systematically, so this pair needn't be a known or workable etch. Each value is the energy of its equation's right side less the left, so a large positive one is a very unfavourable step. What isn't in square brackets is a gas. Each gas is the one written molecule, though some would condense or form dimers, as those of Al and Ga do strongly. Plane-wave PAW DFT, with no zero-point terms. Learned potentials proposed the structures, r²SCAN+rVV10 converged them, and any other method is a single point on those. RPBE has no dispersion term, so can put a state that dispersion binds, as it does a large adsorbed molecule, far too high. This sort of step hasn't been checked against measurements on surfaces."], "members": [{"member": "HCOO", "note": "[Mo's share of the crystal] + 3 HCOOH → Mo(HCOO)₃ + 1.5 H₂.", "r²SCAN+rVV10": 0.42, "rev-vdW-DF2": 1.07, "RPBE": 1.0}, {"member": "acac", "note": "[Mo's share of the crystal] + 3 Hacac → Mo(acac)₃ + 1.5 H₂.", "r²SCAN+rVV10": -0.93, "rev-vdW-DF2": -0.34, "RPBE": -0.05}, {"member": "hfac", "note": "[Mo's share of the crystal] + 3 Hhfac → Mo(hfac)₃ + 1.5 H₂. Its own record lists a doubt.", "r²SCAN+rVV10": -1.38, "rev-vdW-DF2": -0.81, "RPBE": -0.42}], "agreement": {"margin": 0.03, "all methods but RPBE": {"on_each_member's_sign": {"agree": 3, "disagree": 0}, "on_each_pair's_order": {"agree": 3, "disagree": 0}}, "all methods": {"on_each_member's_sign": {"agree": 3, "disagree": 0}, "on_each_pair's_order": {"agree": 3, "disagree": 0}}, "rev-vdW-DF2 against r²SCAN+rVV10": {"on_each_member's_sign": {"agree": 3, "disagree": 0}, "on_each_pair's_order": {"agree": 3, "disagree": 0}, "mean_difference": 0.603, "mean_absolute_difference_as_percent_of_the_mean_size": 66.3, "mean_absolute_difference_in_changes_between_members_as_percent_of_their_mean_size": 4.4}, "RPBE against r²SCAN+rVV10": {"on_each_member's_sign": {"agree": 3, "disagree": 0}, "on_each_pair's_order": {"agree": 3, "disagree": 0}, "mean_difference": 0.807, "mean_absolute_difference_as_percent_of_the_mean_size": 88.6, "mean_absolute_difference_in_changes_between_members_as_percent_of_their_mean_size": 21.1}}}]}